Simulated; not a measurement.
{"material": "amorphous Mg₆₃Si₃₇ oxide", "family": "silicate, aluminate and oxynitride glasses", "design": {"Al": 0, "Mg": 63, "Sr": 0, "La": 0, "Y": 0, "Sc": 0, "Ta": 0, "Ti": 0, "nitrogen": 0}, "nominal_atomic_percent": {"Mg": 26.58, "Si": 15.61, "O": 57.81}, "method": "One small cell of this glass, which a learned potential quenched from the melt. r²SCAN in the DFT code relaxed the atoms without spin, in a cell whose volume the potential had set, and HSE06 was run on the result. A gap lies between a cell's highest filled and lowest empty levels at Γ, so tail and defect states count. The formation energy is from the elements' crystals and O₂ and N₂ molecules, with no correction. The quench is many orders of magnitude faster than any real melt's, and the glass has no hydrogen or pores, so a deposited film may be denser or lighter. This composition may crystallise or unmix when it is really melted.", "check_against_measurements": "None of these values has been checked against measurements.", "atoms_in_the_cell": {"Mg": 21, "O": 47, "Si": 13}, "shows_crystalline_order": false, "formation_energy_ev_per_atom": -2.909, "r2scan_gap_ev": 4.33, "hse06_gap_ev": 5.436, "relaxation": {"converged": true, "steps": 4, "energy_change_ev": -0.052, "largest_force_left_ev_per_angstrom": 0.047}, "structure_from_the_learned_potential": {"cubic_cell_side_angstrom": 9.949, "positions_angstrom": {"Mg": [[9.1, 2.429, 7.071], [9.342, 1.738, 4.06], [7.343, 2.237, 1.025], [9.048, 7.721, 0.652], [7.07, 5.44, 1.065], [1.167, 3.971, 4.88], [1.69, 6.797, 3.266], [4.254, 1.213, 1.119], [4.639, 6.288, 8.954], [5.993, 8.85, 9.808], [0.645, 1.672, 0.624], [2.402, 4.227, 1.212], [3.976, 6.128, 4.642], [0.274, 9.352, 6.367], [2.104, 4.163, 8.204], [3.388, 8.356, 6.68], [7.346, 4.709, 7.157], [3.253, 1.079, 8.459], [2.261, 8.979, 0.932], [8.036, 6.953, 4.131], [6.934, 9.702, 2.819]], "O": [[5.344, 3.24, 4.202], [3.495, 2.806, 2.222], [4.543, 9.71, 7.681], [0.922, 5.334, 2.126], [2.364, 7.174, 5.269], [9.699, 3.6, 3.65], [5.624, 6.798, 0.845], [0.981, 5.642, 9.029], [0.586, 7.515, 7.181], [9.684, 9.662, 4.576], [8.916, 3.992, 8.21], [8.63, 8.519, 2.498], [2.931, 7.267, 8.35], [1.335, 5.034, 6.481], [6.05, 7.425, 8.264], [8.765, 1.452, 9.874], [8.673, 5.92, 0.018], [6.124, 3.775, 0.72], [7.576, 3.105, 5.897], [7.36, 1.498, 3.797], [0.074, 0.918, 2.366], [6.734, 8.979, 6.27], [6.838, 0.852, 8.202], [8.905, 3.776, 1.137], [3.021, 1.868, 4.658], [4.597, 2.177, 9.323], [3.681, 6.679, 2.773], [5.64, 1.338, 5.862], [4.831, 7.146, 6.001], [4.187, 8.822, 1.23], [8.12, 5.6, 2.752], [3.65, 4.622, 9.644], [3.001, 4.433, 4.255], [2.142, 0.057, 6.471], [0.857, 8.151, 9.794], [1.331, 8.55, 2.6], [0.015, 6.511, 4.672], [5.977, 8.01, 3.197], [7.366, 6.391, 6.042], [9.287, 0.516, 7.566], [1.023, 3.477, 9.834], [2.39, 0.799, 0.233], [6.189, 0.617, 1.249], [0.62, 2.183, 5.68], [5.679, 4.549, 8.19], [2.619, 2.507, 7.272], [7.986, 8.878, 9.502]], "Si": [[1.025, 6.498, 5.913], [2.14, 1.617, 6.012], [3.759, 3.065, 3.799], [9.408, 4.643, 2.476], [6.277, 7.431, 6.668], [4.859, 7.576, 2.093], [6.52, 2.337, 4.923], [0.005, 9.371, 3.008], [5.05, 3.701, 9.437], [5.921, 0.253, 7.002], [1.348, 7.154, 8.654], [8.29, 0.342, 8.831], [9.616, 4.577, 9.584]]}}, "structure_relaxed_by_dft": {"cubic_cell_side_angstrom": 9.949, "positions_angstrom": {"Mg": [[9.109, 2.424, 7.085], [9.332, 1.723, 4.066], [7.332, 2.221, 0.995], [9.058, 7.716, 0.641], [7.081, 5.4, 1.066], [1.149, 3.969, 4.888], [1.674, 6.802, 3.257], [4.266, 1.283, 1.114], [4.651, 6.301, 8.958], [5.995, 8.865, 9.82], [0.632, 1.682, 0.639], [2.423, 4.269, 1.224], [3.981, 6.15, 4.624], [0.272, 9.341, 6.366], [2.121, 4.156, 8.213], [3.398, 8.362, 6.651], [7.369, 4.72, 7.17], [3.258, 1.085, 8.467], [2.266, 8.994, 0.937], [8.06, 6.93, 4.143], [6.9, 9.686, 2.836]], "O": [[5.358, 3.254, 4.21], [3.512, 2.841, 2.246], [4.532, 9.719, 7.669], [0.904, 5.332, 2.139], [2.36, 7.184, 5.247], [9.694, 3.582, 3.656], [5.64, 6.746, 0.845], [0.999, 5.642, 9.03], [0.595, 7.514, 7.169], [9.671, 9.644, 4.581], [8.926, 3.987, 8.223], [8.615, 8.501, 2.516], [2.942, 7.272, 8.32], [1.337, 5.034, 6.488], [6.029, 7.469, 8.26], [8.767, 1.449, 9.865], [8.676, 5.92, 0.016], [6.12, 3.753, 0.709], [7.586, 3.12, 5.903], [7.347, 1.478, 3.834], [0.044, 0.904, 2.37], [6.719, 8.994, 6.253], [6.844, 0.847, 8.204], [8.897, 3.77, 1.14], [3.027, 1.873, 4.66], [4.603, 2.189, 9.3], [3.651, 6.632, 2.727], [5.621, 1.374, 5.888], [4.841, 7.148, 5.99], [4.19, 8.765, 1.173], [8.114, 5.58, 2.767], [3.664, 4.632, 9.642], [3.001, 4.443, 4.296], [2.136, 0.048, 6.454], [0.87, 8.162, 9.78], [1.313, 8.549, 2.584], [0.027, 6.498, 4.663], [5.928, 7.995, 3.176], [7.369, 6.418, 6.056], [9.297, 0.502, 7.571], [1.035, 3.481, 9.852], [2.395, 0.819, 0.255], [6.171, 0.618, 1.262], [0.622, 2.171, 5.677], [5.697, 4.579, 8.19], [2.615, 2.493, 7.271], [7.987, 8.88, 9.514]], "Si": [[1.037, 6.501, 5.911], [2.142, 1.607, 6.01], [3.764, 3.089, 3.823], [9.396, 4.623, 2.477], [6.276, 7.453, 6.671], [4.841, 7.529, 2.057], [6.524, 2.343, 4.943], [9.938, 9.361, 3.011], [5.062, 3.711, 9.416], [5.916, 0.264, 7.008], [1.364, 7.158, 8.646], [8.291, 0.336, 8.827], [9.627, 4.582, 9.596]]}}, "run_times": ["a learned potential's quench at 7 K/ps in LAMMPS, 4 melts to a run, 4 runs (398 to 401 atoms): 4,139 to 4,222 s each on 4 vCPUs (AMD EPYC).", "a learned potential's quench of 6 small cells in LAMMPS (78 atoms): 227 s on 4 vCPUs (AMD EPYC).", "r²SCAN relaxation, 6 runs (78 to 81 atoms): 19 to 75 s each on 16 vCPUs (Intel Xeon).", "r²SCAN single point, 6 runs (78 to 81 atoms): 8 to 31 s each on 16 vCPUs (AMD EPYC, Intel Xeon).", "HSE06 single point, 6 runs (78 to 81 atoms): 12 to 30 s each on 16 vCPUs (AMD EPYC, Intel Xeon)."]}